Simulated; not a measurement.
{"formula": "CrBrF6", "space_group": "P2_1", "property": "band gap", "method": {"name": "HSE06, without phonons or spin–orbit coupling", "program": "dft", "known_error": "In our tests on 44 magnetic insulators of 3d metals, HSE06 missed the measured gap, mostly an edge of absorption, by 0.7 eV on average, and was usually too wide."}, "notes": ["HSE06's band edges were sought on its k-mesh, at points where the ground state's bands lie at or near their edges, and where its own levels pointed to a narrower gap. So a place that symmetry doesn't fix is usually taken from those bands, and is only rough.", "Excitations within a partly filled d shell can absorb light far below this gap.", "Coordinates of k are in the reciprocal axes of the conventional cell.", "The remaining notes are on the crystal's structure and ground state.", "r²SCAN+rVV10 can choose the wrong magnetic order, or give one to a crystal that really has none."], "caution": "The crystal's structure or ground state is in some doubt; see the notes after the results.", "structure": {"cell": {"a": 4.646, "b": 4.622, "c": 10.786, "beta": 96.26}, "sites": [["Cr", "2a", 0.2325, 0, 0.4365], ["Br", "2a", 0.2382, 0.5394, 0.1845], ["F", "2a", -0.012, 0.2851, 0.6901], ["F", "2a", 0.1203, 0.809, 0.0739], ["F", "2a", 0.0656, 0.7819, 0.5624], ["F", "2a", 0.4249, 0.3572, 0.0735], ["F", "2a", 0.3968, 0.2001, 0.3083], ["F", "2a", 0.4653, 0.2194, 0.5608]], "relaxed_in": "r²SCAN+rVV10", "starting_structure": "a guess, made by putting other elements into another crystal's structure, and relaxing or resizing it with learned potentials"}, "values": {"band_gap_eV": 4.9, "gap_type": "indirect", "valence_top_at": "zone-boundary point k = (0, 0.5, 0.5)", "conduction_bottom_at": "near k = (0.03, 0.18, −0.49)", "least_direct_gap_eV": 4.93, "least_direct_gap_at": "zone-boundary point k = (0.5, 0, 0)"}, "ground_state": {"method": "r²SCAN+rVV10", "program": "dft", "energy_above_hull_meV_per_atom": 20, "band_gap_eV": 2.86, "magnetic_order": "antiferromagnetic"}, "notes_on_the_results": {"notes": ["The remaining notes are on the crystal's structure and ground state.", "The crystal's relaxation moved far from the starting structure."]}, "run_times": {"this_property": ["HSE06 single point with band energies (16 atoms, 36 k-points, bands at 7 k-points, spin-polarised): 63 s on 16 vCPUs (Intel Xeon)."]}}